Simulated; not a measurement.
{"formula": "HfZr8", "space_group": "P6/mmm", "property": "plasma frequency and Fermi velocity", "method": {"name": "r²SCAN", "program": "The DFT code and BoltzTraP2 26.3.1", "known_error": "In our tests on 28 metals, its plasma frequencies missed the measured ones by 13% in the median and were mostly too high, most of all in the magnets Fe and FeSn, at 1.7 and 2.6 times the measured."}, "notes": ["BoltzTraP2 interpolated the bands from 1440 irreducible k-points. The sums over the Fermi surface are at 300 K, without spin–orbit coupling. The plasma frequency is Drude's, unscreened. All electrons are taken to have one mean free path λ, which isn't calculated. Correlations that make electrons heavier are left out."], "structure": {"cell": {"a": 8.709, "c": 3.148}, "sites": [["Hf", "1a", 0, 0, 0], ["Zr", "2c", "1/3", "2/3", 0], ["Zr", "6k", 0.3318, 0, 0.5]], "relaxed_in": "r²SCAN", "starting_structure": "a guess, made by putting other elements into another crystal's structure, and relaxing or resizing it with learned potentials"}, "values": {"plasma_frequency_eV": 3.78, "rms_fermi_velocity_1e5_m_per_s": 4.03, "resistivity_times_mean_free_path_1e-16_ohm_m2": 14.8, "lowest_plasma_frequency_eV": 3.72, "highest_plasma_frequency_eV": 3.9, "resistivity_times_mean_free_path_along_best_axis_1e-16_ohm_m2": 14.8, "resistivity_times_mean_free_path_along_worst_axis_1e-16_ohm_m2": 14.9}, "ground_state": {"method": "r²SCAN", "program": "dft", "energy_above_hull_meV_per_atom": 0, "magnetic_order": "none"}, "notes_on_the_results": {"notes": ["The plasma frequency is 3.72 eV in the ab plane and 3.90 along c, with a root mean square of 3.78. On their own k-mesh, these sums have 0.77 states per eV and atom at the Fermi level.", "The resistivity times λ is 14.8 × 10⁻¹⁶ Ω m² in the ab plane and 14.9 along c, with a harmonic mean of 14.8."]}, "run_times": {"this_property": ["r²SCAN single point with band energies (9 atoms, 325 k-points, bands at 48 k-points): 13 s on 4 vCPUs (AMD EPYC).", "r²SCAN single point with band energies, 8 runs (9 atoms, 325 k-points): from 8 s (bands at 240 k-points) to 36 s (bands at 1,440 k-points) on 16 vCPUs (AMD EPYC), summing to 2.2 min.", "BoltzTraP2, band interpolation and Boltzmann transport, 5 runs (9 atoms, 13 bands): from 5 s (110 irreducible k-points) to 31 s (1,440 irreducible k-points) on 4 vCPUs (Intel Xeon), summing to 56 s.", "Together these used 41 vCPU-minutes."]}}